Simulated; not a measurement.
{"material": "P6₃/mmc Ti(0001) on R-3c IrF₃(0001)", "family": "metals on semiconductors and insulators", "design": {"substrate": "IrF3", "film": "Ti", "fit": 1}, "method": "One abrupt interface between two stoichiometric slabs in vacuum, at 0 K, with the film strained to the substrate. Indices are on the axes of each space group's standard setting. Each crystal was relaxed beforehand in r²SCAN+rVV10 in VASP. The learned potential PET-MAD ranked its faces and endings, and with D3 chose the arrangement, and but for magnetic metals and some other magnets set the film's thinning and inner displacements and each slab's far face, which DFT holds as they are. r²SCAN+rVV10 in our DFT code (PAW, 480 eV, dipole correction) relaxed up to 6 Å on each side of the interface, and the same atoms of each slab alone, for up to three pairs of endings. The values are those of the pair with the highest work of separation less the cost of its two cuts, which is the potential's less what the bare slabs gain in DFT. Band edges are those of the unstrained bulk crystals in HSE06, plus any spin–orbit shift from r²SCAN in VASP, lined up by the atoms' potentials in each slab's middle, and followed to the interface along any field there.", "check_against_measurements": {"summary": "The barriers were compared with published measurements on 249 pairs, whatever face was measured and with a pair's two barriers related by its measured gap, and were 0.45 eV off for electrons and 0.53 for holes (root mean square), with the largest misses on wide gaps. Their differences between two substrates under one metal beat predicting none, though for electrons only narrowly without the gaps of over 5 eV, but those between two metals on one substrate didn't: they were 0.44 eV off against 0.38, though 70% of those measured at 0.2 eV or more had the right sign. The works were compared with those of 62 pairs, mostly from liquid drops on ceramics or glass and then raised by 28% (the median by which the solid metals' calculated surface energies exceed their liquids' measured surface tensions), and were 0.76 J/m² too high on average, most of all on nitrides, SiC and diamond, and their differences were worse than predicting none (1.04 against 0.54 J/m²). The dipole is unchecked. Where two metals' barriers were calculated to differ by 0.65 eV or more, the measured difference was typically a third of that, so a ranking of metals is the calculation's, and may not hold in real contacts. The 25 electron barriers that were calculated at 0.6 eV or less, with 1.5 eV or more for holes, were 0.5 eV too low on average. About a fifth of the library was added after this comparison: most of its magnets, ordered alloys and semimetals, every crystal of over 24 atoms, and those with Pr, Nd or a noble gas. Eleven electron barriers with those metals, seven of them Cr's, were then 0.77 eV off, or 0.43 without Cr on BN, which was 2.2 eV too low. Three more were stopped unfinished.", "properties": {"electron barrier": {"bar": "missed, with an error in a change of substrate of 0.63 eV, against a bar of 0.40 and 1.31 for predicting no change", "least_change_taken_as_resolved": "0.65 eV"}, "hole barrier": {"bar": "missed, with an error in a change of substrate of 0.80 eV, against a bar of 0.40 and 1.71 for predicting no change", "least_change_taken_as_resolved": "0.8 eV"}}, "failed": {"a barrier's change between two metals on one substrate": "an error of 0.44 eV, against a bar of 0.40 and 0.38 for predicting no change", "work of separation": "an error in a change of 1.04 J/m², against a bar of 0.45 and 0.54 for predicting no change"}}, "known_limit": "Against measurements of liquid metals on crystals with a gap, this method's works of separation did worse than predicting no change. They are those of ideal, clean faces, and can be many times the measured ones, above all on diamond, SiC and nitrides. Our DFT code often warns that a k-mesh, which is shifted off Γ, lacks the crystal's symmetry. For 107 bulk crystals with that warning, the HSE06 gaps were within 0.1 eV of VASP's. Its effect on the slabs is untested.", "warnings": ["Nothing tests how far the two crystals would react in time, or whether this interface could be grown. Other faces, endings or oxygen contents can give very different values."], "caution": "Some of these results are doubtful; see the notes after them.", "substrate": {"formula": "IrF3", "space_group": "R-3c", "lattice_lengths_A": [4.888, 4.888, 13.604], "face": "(0001)", "cells_in_the_ending": 2, "outer_planes_before_relaxing": "F, Ir at 1.1 Å, F₅ at 2.3 Å", "on_the_relaxed_bare_face": "each element's outermost atom lies at a depth of 0.0 Å for F and 1.2 Å for Ir", "hse06_gap_eV": 3.23, "r2scan_rvv10_gap_without_spin_orbit_coupling_eV": 1.74, "spin_orbit_coupling_included": true, "bare_ionisation_energy_eV": 8.64, "bare_electron_affinity_eV": 5.41}, "film": {"formula": "Ti", "space_group": "P6_3/mmc", "lattice_lengths_A": [2.93, 2.93, 4.638], "face": "(0001)", "cells_in_the_ending": 1, "outer_planes_before_relaxing": "Ti, Ti at 2.3 Å", "note": "The lattice lengths are the unstrained crystal's, and the bare levels the strained film's.", "bare_work_function_eV": 4.87}, "fit": "6 cells of Ti(0001) on 2 of IrF₃(0001), with [1-100] along [1-210], in 41.4 Å² and 94 atoms; the film is strained by −3.7% and −3.7% in the plane and +2.4% along its normal", "values": {"electron_barrier_eV": 1.02, "hole_barrier_eV": 2.21, "work_of_separation_J_per_m2": 9.1, "shortest_distance_across_A": 1.85, "interface_dipole_eV": -1.56}, "standard_errors": {"work_of_separation_J_per_m2": 1.21, "electron_barrier_eV": 0.64, "hole_barrier_eV": 0.64, "interface_dipole_eV": 0.35, "shortest_distance_across_A": 0.02}, "definitions": {"electron_barrier_eV": "The substrate's conduction edge less the Fermi level.", "hole_barrier_eV": "The Fermi level less the substrate's valence edge.", "work_of_separation_J_per_m2": "The energy to part the interface into two relaxed slabs, with the film still strained.", "shortest_distance_across_A": "The shortest distance between an atom of the substrate and one of the film.", "interface_dipole_eV": "How far joining raises the film's levels against the substrate's, from where a common vacuum level puts them.", "standard_errors": "Rough allowances for tied endings, a field in a slab, charge in r²SCAN's bands or a semimetal's gap on the k-mesh. They aren't statistical, and leave out the method's own error."}, "search": ["the learned potential PET-MAD, with D3's dispersion, relaxed 32 placings of 2 pairs of endings, and has a work of separation of 6.07 J/m² for this one", "IrF₃(0001) is made neutral by a partly filled outer plane, and ends, before relaxing and in 2 cells of its face, in F, Ir at 1.1 Å, F₅ at 2.3 Å", "Ti ends, before relaxing and in one cell of its face, in Ti, Ti at 2.3 Å"], "other_endings": ["in the same DFT with IrF₃ ending in Ir, F₆ at 1.1 Å, Ir₂ at 2.3 Å, which ranks 2.42 J/m² behind: electron barrier 2.29 eV, hole barrier 0.94 eV, dipole −2.24 eV and work of separation 6.69 J/m², with a bare ionisation energy of 8.05 eV for IrF₃ and Ti–F nearest across (its joined cell's furthest atom, of Ti, moved 3.30 Å; less sure, for states deep in a bare slab's gap, a rearranged joined cell, a rearranged bare slab, the start of a reaction or of mixing and a slab that may have changed form)", "another pair of endings ties with the first, in this ranking or in the potential's alone, so its values could have come first"], "bonding": "shortest distance across 1.85 Å (Ti–F, the film's atom first); contacts within 1.17 times their covalent radii and 0.7 Å of both atoms' shortest: Ti–F 36.2 per nm² at 1.85–2.17 Å, Ti–Ir 19.3 per nm² at 2.38–2.95 Å", "structure": {"cell_A": [[4.888, 0.0, 0.0], [0.0, 8.467, 0.0], [0.0, 0.0, 43.2]], "symbols": "F Ir F F F F F Ir Ir F F F F F F Ir Ir F F F F F F Ir Ir F F F F F F Ir Ir F F F F F F Ir Ir F F F F F F Ir Ir F F F F F F Ir Ir F F F F F Ir F Ti Ti Ti Ti Ti Ti Ti Ti Ti Ti Ti Ti Ti Ti Ti Ti Ti Ti Ti Ti Ti Ti Ti Ti Ti Ti Ti Ti Ti Ti", "substrate_atoms": 64, "positions_from_the_learned_potential_A": [[0.99, 0.24, 7.35], [0.12, 2.09, 7.6], [4.17, 3.9, 7.79], [3.36, 0.98, 7.71], [1.84, 3.01, 7.47], [1.79, 5.57, 7.79], [3.89, 6.98, 7.98], [2.51, 4.22, 8.9], [4.64, 8.42, 8.9], [3.21, 8.32, 10.27], [3.28, 2.74, 10.09], [0.73, 1.34, 10.21], [0.84, 4.27, 10.02], [0.78, 7.12, 10.04], [3.21, 5.6, 10.18], [2.43, 1.39, 11.3], [0.01, 5.65, 11.25], [1.65, 2.87, 12.43], [1.58, 0.0, 12.43], [4.1, 1.37, 12.43], [4.1, 7.1, 12.43], [4.02, 4.23, 12.43], [1.65, 5.6, 12.43], [4.89, 2.82, 13.56], [2.44, 7.06, 13.56], [0.79, 7.01, 14.7], [0.87, 1.41, 14.7], [3.23, 0.04, 14.7], [3.23, 2.78, 14.7], [3.31, 5.64, 14.7], [0.79, 4.28, 14.7], [4.89, 0.0, 15.83], [2.44, 4.23, 15.83], [4.1, 1.45, 16.96], [4.02, 7.06, 16.96], [1.65, 8.42, 16.96], [1.65, 5.69, 16.96], [1.58, 2.82, 16.96], [4.1, 4.19, 16.96], [2.44, 1.41, 18.1], [4.89, 5.64, 18.1], [3.23, 5.73, 19.25], [3.26, 8.46, 19.25], [0.79, 7.07, 19.33], [0.95, 1.41, 19.43], [0.83, 4.24, 19.32], [3.37, 2.88, 19.03], [2.43, 7.09, 20.52], [4.83, 2.82, 20.39], [1.61, 0.04, 21.73], [1.72, 5.78, 21.79], [4.07, 7.13, 21.73], [3.56, 4.11, 21.11], [3.97, 1.34, 21.48], [1.33, 2.83, 21.91], [4.82, 0.16, 22.87], [2.64, 3.91, 22.97], [0.67, 7.95, 25.05], [2.93, 6.44, 25.2], [3.24, 0.21, 24.17], [4.56, 4.69, 23.12], [0.77, 1.67, 24.1], [3.22, 2.66, 25.1], [0.39, 5.5, 25.16], [3.97, 5.01, 35.85], [3.16, 3.6, 33.63], [3.97, 5.02, 31.23], [3.11, 3.79, 29.02], [3.64, 4.89, 26.28], [3.97, 7.84, 35.85], [3.16, 6.43, 33.63], [3.97, 7.84, 31.23], [3.3, 6.41, 28.72], [3.72, 8.12, 26.17], [1.53, 6.42, 35.85], [0.71, 5.01, 33.63], [1.53, 6.43, 31.23], [0.64, 4.82, 28.59], [1.37, 6.6, 26.57], [3.97, 2.19, 35.85], [3.16, 0.78, 33.63], [3.97, 2.2, 31.23], [3.03, 0.56, 28.88], [4.08, 2.26, 27.23], [1.53, 0.78, 35.85], [0.71, 7.84, 33.63], [1.53, 0.79, 31.23], [0.58, 8.0, 28.67], [1.45, 1.07, 26.25], [1.53, 3.6, 35.85], [0.71, 2.19, 33.63], [1.53, 3.61, 31.23], [0.93, 2.15, 29.03], [0.86, 3.69, 24.36]], "relaxed_positions_A": [[0.99, 0.24, 7.35], [0.12, 2.09, 7.6], [4.17, 3.9, 7.79], [3.36, 0.98, 7.71], [1.84, 3.01, 7.47], [1.79, 5.57, 7.79], [3.89, 6.98, 7.98], [2.51, 4.22, 8.9], [4.64, 8.42, 8.9], [3.21, 8.32, 10.27], [3.28, 2.74, 10.09], [0.73, 1.34, 10.21], [0.84, 4.27, 10.02], [0.78, 7.12, 10.04], [3.21, 5.6, 10.18], [2.43, 1.39, 11.3], [0.01, 5.65, 11.25], [1.65, 2.87, 12.43], [1.58, 0.0, 12.43], [4.1, 1.37, 12.43], [4.1, 7.1, 12.43], [4.02, 4.23, 12.43], [1.65, 5.6, 12.43], [4.89, 2.82, 13.56], [2.44, 7.06, 13.56], [0.79, 7.01, 14.7], [0.87, 1.41, 14.7], [3.23, 0.04, 14.7], [3.23, 2.78, 14.7], [3.31, 5.64, 14.7], [0.79, 4.28, 14.7], [4.89, 0.0, 15.83], [2.44, 4.23, 15.83], [4.1, 1.45, 16.96], [4.02, 7.06, 16.96], [1.65, 8.42, 16.96], [1.65, 5.69, 16.96], [1.58, 2.82, 16.96], [4.1, 4.19, 16.96], [2.44, 1.41, 18.1], [4.89, 5.64, 18.1], [3.26, 5.62, 19.29], [3.26, 8.38, 19.19], [0.84, 7.04, 19.3], [0.78, 1.37, 19.21], [0.83, 4.27, 19.3], [3.17, 2.92, 19.17], [2.49, 7.05, 20.48], [4.78, 2.8, 20.29], [1.68, 0.06, 21.57], [1.82, 5.76, 21.92], [4.06, 7.1, 21.76], [3.67, 4.09, 21.4], [3.95, 1.3, 21.31], [1.6, 2.67, 21.35], [4.94, 0.2, 22.72], [3.6, 3.41, 24.44], [0.98, 8.08, 24.68], [3.41, 6.68, 24.93], [3.41, 0.45, 24.09], [5.25, 3.98, 23.19], [1.11, 1.69, 23.56], [1.88, 3.82, 26.45], [0.83, 5.72, 24.76], [5.42, 5.43, 35.52], [4.6, 4.02, 33.3], [5.42, 5.44, 30.9], [4.6, 4.06, 28.64], [4.26, 5.26, 26.08], [5.42, 8.25, 35.52], [4.6, 6.84, 33.3], [5.42, 8.26, 30.9], [4.62, 6.87, 28.38], [4.24, 8.3, 26.0], [2.97, 6.84, 35.52], [2.16, 5.43, 33.3], [2.97, 6.85, 30.9], [2.17, 5.48, 28.5], [1.76, 6.77, 26.12], [5.42, 2.61, 35.52], [4.6, 1.2, 33.3], [5.42, 2.62, 30.9], [4.64, 1.17, 28.73], [4.53, 2.52, 26.57], [2.97, 1.2, 35.52], [2.16, 8.25, 33.3], [2.97, 1.2, 30.9], [2.25, 8.41, 28.12], [1.96, 1.43, 25.36], [2.97, 4.02, 35.52], [2.16, 2.61, 33.3], [2.97, 4.03, 30.9], [2.17, 2.63, 28.48], [2.13, 3.98, 22.65]], "largest_force_eV_per_A": 0.066}, "notes_on_the_results": {"warnings": ["The slab of IrF₃ carries a field, by which its levels are put 0.56 eV lower at the interface than in its middle. The values are less sure for that.", "Alone, the slab of IrF₃ has states deep in its gap, as a face that isn't fully reconstructed does. Its bare levels, the dipole and the work may therefore be far from a real surface's, and so may the line-up where the crystals hardly bond.", "The joined cell has rearranged, moving an atom of F in IrF₃ by 3.2 Å and an atom of Ti in Ti by 3.6 Å, and another search could end elsewhere.", "The crystals have begun to react or mix, and the values include that. These atoms have lost at least half of their shortest bonds to their own crystal, and are bonded to the other: 7 F of IrF₃ (from Ir to Ti), 2 Ir of IrF₃ (from F to Ti) and 1 Ti of Ti (from Ti to F).", "Alone, the slab of IrF₃ has rearranged, moving an atom of F by 1.9 Å. Its bare levels are that slab's, and the work is measured against it.", "In the joined cell, through much of the slab of Ti, some distances between neighbours have changed by about 0.4 Å beyond any strain, so it may no longer have the structure that is named."]}, "run_times": ["structure search with the learned potential PET-MAD and D3 (94 atoms): 451 s on 16 vCPUs (AMD EPYC).", "r²SCAN+rVV10 potentials and edges of a bulk crystal in our DFT code (8 atoms): 5 s on 16 vCPUs (AMD EPYC).", "HSE06 band edges of a bulk crystal in our DFT code (8 atoms): 9 s on 16 vCPUs (AMD EPYC).", "r²SCAN+rVV10 relaxation of a slab in our DFT code, 6 runs (30 to 94 atoms): 45 to 1,550 s each on 16 vCPUs (AMD EPYC, Intel Xeon).", "r²SCAN+rVV10 single point of a slab in our DFT code, 5 runs (30 to 94 atoms): 34 to 277 s each on 16 vCPUs (AMD EPYC, Intel Xeon)."]}